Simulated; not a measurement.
{"material": "Pm-3m ScPd₃(111) on R-3 CaPtF₆(01-12)", "family": "metals on semiconductors and insulators", "design": {"substrate": "CaPtF6", "film": "ScPd3", "fit": 1}, "method": "One abrupt interface between two stoichiometric slabs in vacuum, at 0 K, with the film strained to the substrate. Indices are on the axes of each space group's standard setting. Each crystal was relaxed beforehand in r²SCAN+rVV10 in VASP. The learned potential PET-MAD ranked its faces and endings, and with D3 chose the arrangement, and but for magnetic metals and some other magnets set the film's thinning and inner displacements and each slab's far face, which DFT holds as they are. r²SCAN+rVV10 in our DFT code (PAW, 480 eV, dipole correction) relaxed up to 6 Å on each side of the interface, and the same atoms of each slab alone, for up to three pairs of endings. The values are those of the pair with the highest work of separation less the cost of its two cuts, which is the potential's less what the bare slabs gain in DFT. Band edges are those of the unstrained bulk crystals in HSE06, plus any spin–orbit shift from r²SCAN in VASP, lined up by the atoms' potentials in each slab's middle, and followed to the interface along any field there.", "check_against_measurements": {"summary": "The barriers were compared with published measurements on 249 pairs, whatever face was measured and with a pair's two barriers related by its measured gap, and were 0.45 eV off for electrons and 0.53 for holes (root mean square), with the largest misses on wide gaps. Their differences between two substrates under one metal beat predicting none, though for electrons only narrowly without the gaps of over 5 eV, but those between two metals on one substrate didn't: they were 0.44 eV off against 0.38, though 70% of those measured at 0.2 eV or more had the right sign. The works were compared with those of 62 pairs, mostly from liquid drops on ceramics or glass and then raised by 28% (the median by which the solid metals' calculated surface energies exceed their liquids' measured surface tensions), and were 0.76 J/m² too high on average, most of all on nitrides, SiC and diamond, and their differences were worse than predicting none (1.04 against 0.54 J/m²). The dipole is unchecked. Where two metals' barriers were calculated to differ by 0.65 eV or more, the measured difference was typically a third of that, so a ranking of metals is the calculation's, and may not hold in real contacts. The 25 electron barriers that were calculated at 0.6 eV or less, with 1.5 eV or more for holes, were 0.5 eV too low on average. About a fifth of the library was added after this comparison: most of its magnets, ordered alloys and semimetals, every crystal of over 24 atoms, and those with Pr, Nd or a noble gas. Eleven electron barriers with those metals, seven of them Cr's, were then 0.77 eV off, or 0.43 without Cr on BN, which was 2.2 eV too low. Three more were stopped unfinished.", "properties": {"electron barrier": {"bar": "missed, with an error in a change of substrate of 0.63 eV, against a bar of 0.40 and 1.31 for predicting no change", "least_change_taken_as_resolved": "0.65 eV"}, "hole barrier": {"bar": "missed, with an error in a change of substrate of 0.80 eV, against a bar of 0.40 and 1.71 for predicting no change", "least_change_taken_as_resolved": "0.8 eV"}}, "failed": {"a barrier's change between two metals on one substrate": "an error of 0.44 eV, against a bar of 0.40 and 0.38 for predicting no change", "work of separation": "an error in a change of 1.04 J/m², against a bar of 0.45 and 0.54 for predicting no change"}}, "known_limit": "Against measurements of liquid metals on crystals with a gap, this method's works of separation did worse than predicting no change. They are those of ideal, clean faces, and can be many times the measured ones, above all on diamond, SiC and nitrides. Our DFT code often warns that a k-mesh, which is shifted off Γ, lacks the crystal's symmetry. For 107 bulk crystals with that warning, the HSE06 gaps were within 0.1 eV of VASP's. Its effect on the slabs is untested.", "warnings": ["Nothing tests how far the two crystals would react in time, or whether this interface could be grown. Other faces, endings or oxygen contents can give very different values."], "caution": "Some of these results are doubtful; see the notes after them.", "substrate": {"formula": "CaPtF6", "space_group": "R-3", "lattice_lengths_A": [5.068, 5.068, 14.946], "face": "(01-12)", "cells_in_the_ending": 1, "outer_planes_before_relaxing": "F, F₂ at 1.1 Å, CaPt at 1.7 Å, F₂ at 2.4 Å", "on_the_relaxed_bare_face": "each element's outermost atom lies at a depth of 0.0 Å for F, 1.3 Å for Pt and 1.4 Å for Ca", "hse06_gap_eV": 4.65, "r2scan_rvv10_gap_without_spin_orbit_coupling_eV": 3.16, "spin_orbit_coupling_included": true, "bare_ionisation_energy_eV": 8.85, "bare_electron_affinity_eV": 4.21}, "film": {"formula": "ScPd3", "space_group": "Pm-3m", "lattice_lengths_A": [3.966, 3.966, 3.966], "face": "(111)", "cells_in_the_ending": 1, "outer_planes_before_relaxing": "ScPd₃, ScPd₃ at 2.3 Å", "on_the_relaxed_bare_face": "each element's outermost atom lies at a depth of 0.0 Å for Pd and 0.1 Å for Sc", "note": "The lattice lengths are the unstrained crystal's, and the bare levels the strained film's.", "bare_work_function_eV": 4.44}, "fit": "2 cells of ScPd₃(111) on 2 of CaPtF₆(01-12), with [10-1] along [01-1-1], in 58.6 Å² and 128 atoms; the film is strained by +4.3% and +3.0% in the plane and −2.5% along its normal", "values": {"electron_barrier_eV": 1.52, "hole_barrier_eV": 3.12, "work_of_separation_J_per_m2": 2.62, "shortest_distance_across_A": 1.98, "interface_dipole_eV": -1.29}, "standard_errors": {}, "definitions": {"electron_barrier_eV": "The substrate's conduction edge less the Fermi level.", "hole_barrier_eV": "The Fermi level less the substrate's valence edge.", "work_of_separation_J_per_m2": "The energy to part the interface into two relaxed slabs, with the film still strained.", "shortest_distance_across_A": "The shortest distance between an atom of the substrate and one of the film.", "interface_dipole_eV": "How far joining raises the film's levels against the substrate's, from where a common vacuum level puts them."}, "search": ["the learned potential PET-MAD, with D3's dispersion, relaxed 32 placings, and has a work of separation of 2.08 J/m² for this one", "CaPtF₆ ends, before relaxing and in one cell of its face, in F, F₂ at 1.1 Å, CaPt at 1.7 Å, F₂ at 2.4 Å", "ScPd₃ ends, before relaxing and in one cell of its face, in ScPd₃, ScPd₃ at 2.3 Å"], "other_endings": [], "bonding": "shortest distance across 1.98 Å (Sc–F, the film's atom first); contacts within 1.17 times their covalent radii and 0.7 Å of both atoms' shortest: Sc–F 10.2 per nm² at 1.98–2.16 Å, Pd–Pt 3.4 per nm² at 2.75–2.83 Å", "structure": {"cell_A": [[0.0, 5.777, 0.0], [-10.135, 0.0, 0.0], [0.0, 0.0, 44.8]], "symbols": "F F F Ca Pt F F F F F F Ca Pt F F F F F F Ca Pt F F F F F F Ca Pt F F F F F F Ca Pt F F F F F F Ca Pt F F F F F F Ca Pt F F F F F F Ca Pt F F F F F F Ca Pt F F F F F F Ca Pt F F F Sc Pd Pd Pd Sc Pd Pd Pd Sc Pd Pd Pd Sc Pd Pd Pd Sc Pd Pd Pd Sc Pd Pd Pd Sc Pd Pd Pd Sc Pd Pd Pd Sc Pd Pd Pd Sc Pd Pd Pd Sc Pd Pd Pd Sc Pd Pd Pd", "substrate_atoms": 80, "positions_from_the_learned_potential_A": [[-1.6, 0.22, 6.85], [-4.0, 0.81, 7.92], [-3.18, 3.91, 7.87], [-4.93, 2.68, 8.64], [-2.44, 5.6, 8.52], [-1.72, 1.51, 9.16], [-0.89, 4.61, 9.1], [-3.29, 5.18, 10.26], [-4.18, 2.33, 10.68], [-1.55, 2.97, 11.71], [-0.71, 0.3, 11.75], [-2.53, 4.89, 12.38], [-5.07, 2.0, 12.38], [-4.36, 3.7, 13.0], [-3.5, 1.04, 13.04], [-0.86, 1.67, 14.09], [-1.68, 4.55, 14.44], [-4.1, 5.18, 15.5], [-3.24, 2.52, 15.54], [-5.07, 1.33, 16.16], [-2.53, 4.22, 16.16], [-1.83, 0.15, 16.78], [-0.97, 3.27, 16.82], [-3.39, 3.89, 17.88], [-4.21, 1.0, 18.23], [-1.56, 1.62, 19.29], [-0.71, 4.74, 19.33], [-2.55, 3.55, 19.89], [-5.07, 0.69, 19.92], [-4.41, 2.42, 20.51], [-3.53, 5.46, 20.58], [-0.75, 0.08, 21.72], [-1.29, 2.75, 22.13], [-3.61, 3.79, 22.68], [-3.48, 1.05, 22.92], [-5.65, 4.7, 23.02], [-2.51, 2.55, 23.64], [-1.49, 4.08, 24.37], [-1.34, 1.25, 24.65], [-3.87, 2.6, 25.14], [-6.67, 0.22, 6.85], [-9.07, 0.81, 7.92], [-8.25, 3.91, 7.87], [-9.99, 2.68, 8.64], [-7.51, 5.6, 8.52], [-6.79, 1.51, 9.16], [-5.95, 4.61, 9.1], [-8.35, 5.18, 10.26], [-9.25, 2.33, 10.68], [-6.61, 2.97, 11.71], [-5.78, 0.3, 11.75], [-7.6, 4.89, 12.38], [-10.14, 2.0, 12.38], [-9.43, 3.7, 13.0], [-8.57, 1.04, 13.04], [-5.92, 1.67, 14.09], [-6.75, 4.55, 14.44], [-9.17, 5.18, 15.5], [-8.31, 2.52, 15.54], [-10.14, 1.33, 16.16], [-7.6, 4.22, 16.16], [-6.89, 0.15, 16.78], [-6.04, 3.27, 16.82], [-8.46, 3.89, 17.88], [-9.28, 1.0, 18.23], [-6.63, 1.62, 19.29], [-5.78, 4.74, 19.33], [-7.57, 3.51, 19.82], [-0.01, 0.64, 19.96], [-9.38, 2.34, 20.65], [-8.64, 5.37, 20.69], [-6.02, 0.52, 21.62], [-7.31, 3.59, 22.07], [-8.94, 2.49, 24.04], [-7.85, 5.68, 23.58], [-9.53, 4.27, 22.79], [-7.22, 1.59, 24.32], [-6.36, 3.37, 24.89], [-5.53, 0.56, 24.62], [-9.5, 4.96, 25.32], [-1.97, 3.05, 37.83], [-4.48, 4.53, 37.94], [-2.0, 0.17, 37.95], [-4.48, 1.58, 37.94], [-3.64, 0.17, 35.79], [-1.11, 4.5, 35.74], [-3.65, 3.06, 35.74], [-1.11, 1.61, 35.74], [-0.26, 0.17, 33.53], [-2.8, 1.61, 33.52], [-0.26, 3.06, 33.53], [-2.79, 4.5, 33.53], [-1.95, 3.06, 31.29], [-4.48, 4.5, 31.29], [-1.95, 0.17, 31.29], [-4.48, 1.61, 31.29], [-3.64, 0.13, 29.07], [-1.08, 4.51, 29.09], [-3.64, 3.08, 29.12], [-1.07, 1.58, 29.08], [-0.45, 0.41, 26.35], [-2.82, 1.59, 27.04], [-5.31, 0.09, 26.92], [-2.73, 4.52, 26.94], [-7.03, 0.17, 37.83], [-9.55, 1.64, 37.94], [-7.07, 3.06, 37.95], [-9.55, 4.47, 37.94], [-8.71, 3.05, 35.79], [-6.18, 1.61, 35.74], [-8.72, 0.17, 35.74], [-6.18, 4.5, 35.74], [-5.33, 3.06, 33.53], [-7.86, 4.5, 33.52], [-5.33, 0.17, 33.53], [-7.86, 1.61, 33.53], [-7.02, 0.17, 31.29], [-9.55, 1.61, 31.29], [-7.02, 3.06, 31.29], [-9.55, 4.5, 31.29], [-8.68, 3.03, 29.06], [-6.14, 1.61, 29.08], [-8.72, 0.16, 29.1], [-6.14, 4.47, 29.08], [-5.33, 3.07, 26.73], [-7.82, 4.45, 26.98], [-0.2, 3.04, 26.95], [-7.86, 1.52, 26.96]], "relaxed_positions_A": [[-1.6, 0.22, 6.85], [-4.0, 0.81, 7.92], [-3.18, 3.91, 7.87], [-4.93, 2.68, 8.64], [-2.44, 5.6, 8.52], [-1.72, 1.51, 9.16], [-0.89, 4.61, 9.1], [-3.29, 5.18, 10.26], [-4.18, 2.33, 10.68], [-1.55, 2.97, 11.71], [-0.71, 0.3, 11.75], [-2.53, 4.89, 12.38], [-5.07, 2.0, 12.38], [-4.36, 3.7, 13.0], [-3.5, 1.04, 13.04], [-0.86, 1.67, 14.09], [-1.68, 4.55, 14.44], [-4.1, 5.18, 15.5], [-3.24, 2.52, 15.54], [-5.07, 1.33, 16.16], [-2.53, 4.22, 16.16], [-1.83, 0.15, 16.78], [-0.97, 3.27, 16.82], [-3.39, 3.89, 17.88], [-4.21, 1.0, 18.23], [-1.56, 1.62, 19.29], [-0.71, 4.74, 19.33], [-2.51, 3.53, 19.93], [-5.08, 0.67, 19.94], [-4.34, 2.35, 20.58], [-3.62, 5.41, 20.71], [-0.86, 0.34, 21.66], [-1.84, 3.39, 21.96], [-4.33, 2.39, 23.63], [-3.25, -0.18, 23.57], [-5.2, 4.53, 23.02], [-2.59, 1.57, 24.14], [-1.85, 3.33, 24.66], [-0.92, 0.63, 24.65], [-4.62, 4.04, 25.5], [-6.67, 0.22, 6.85], [-9.07, 0.81, 7.92], [-8.25, 3.91, 7.87], [-9.99, 2.68, 8.64], [-7.51, 5.6, 8.52], [-6.79, 1.51, 9.16], [-5.95, 4.61, 9.1], [-8.35, 5.18, 10.26], [-9.25, 2.33, 10.68], [-6.61, 2.97, 11.71], [-5.78, 0.3, 11.75], [-7.6, 4.89, 12.38], [-10.14, 2.0, 12.38], [-9.43, 3.7, 13.0], [-8.57, 1.04, 13.04], [-5.92, 1.67, 14.09], [-6.75, 4.55, 14.44], [-9.17, 5.18, 15.5], [-8.31, 2.52, 15.54], [-10.14, 1.33, 16.16], [-7.6, 4.22, 16.16], [-6.89, 0.15, 16.78], [-6.04, 3.27, 16.82], [-8.46, 3.89, 17.88], [-9.28, 1.0, 18.23], [-6.63, 1.62, 19.29], [-5.78, 4.74, 19.33], [-7.59, 3.54, 19.95], [-0.01, 0.66, 19.94], [-9.44, 2.36, 20.57], [-8.62, 5.45, 20.6], [-5.94, 0.41, 21.66], [-6.64, 3.44, 21.88], [-9.37, 2.53, 23.5], [-8.55, 5.67, 23.35], [-10.52, 4.45, 23.18], [-7.77, 1.55, 23.96], [-6.79, 3.24, 24.53], [-6.03, 0.56, 24.37], [-9.66, 4.51, 25.41], [-1.92, 2.92, 37.74], [-4.43, 4.39, 37.86], [-1.95, 0.03, 37.86], [-4.43, 1.44, 37.86], [-3.6, 0.03, 35.71], [-1.07, 4.36, 35.66], [-3.61, 2.92, 35.66], [-1.06, 1.47, 35.66], [-0.22, 0.03, 33.44], [-2.75, 1.47, 33.44], [-0.22, 2.92, 33.44], [-2.75, 4.36, 33.44], [-1.9, 2.92, 31.21], [-4.44, 4.36, 31.21], [-1.91, 0.03, 31.21], [-4.44, 1.47, 31.21], [-3.54, 0.04, 29.02], [-1.01, 4.36, 28.99], [-3.55, 2.95, 29.03], [-1.04, 1.45, 29.02], [-0.31, 0.1, 26.62], [-2.81, 1.53, 26.89], [-5.22, -0.01, 26.94], [-2.64, 4.44, 26.85], [-6.99, 0.03, 37.74], [-9.5, 1.5, 37.86], [-7.02, 2.92, 37.86], [-9.5, 4.33, 37.86], [-8.66, 2.92, 35.71], [-6.13, 1.47, 35.66], [-8.67, 0.03, 35.66], [-6.13, 4.36, 35.66], [-5.28, 2.92, 33.44], [-7.82, 4.36, 33.44], [-5.28, 0.03, 33.44], [-7.82, 1.47, 33.44], [-6.97, 0.03, 31.21], [-9.51, 1.47, 31.21], [-6.97, 2.92, 31.21], [-9.51, 4.36, 31.21], [-8.64, 2.89, 28.98], [-6.09, 1.54, 28.95], [-8.66, 0.03, 28.98], [-6.14, 4.37, 29.06], [-5.29, 2.17, 25.56], [-7.72, 4.28, 26.9], [-0.15, 2.77, 26.86], [-7.79, 1.39, 26.79]], "largest_force_eV_per_A": 0.021}, "notes_on_the_results": {"warnings": ["The joined cell has rearranged, moving an atom of F in CaPtF₆ by 4.0 Å and an atom of Sc in ScPd₃ by 1.4 Å, and another search could end elsewhere.", "The crystals have begun to react or mix, and the values include that. These atoms have lost at least half of their shortest bonds to their own crystal, and are bonded to the other: 2 F of CaPtF₆ (from Pt to Sc).", "Alone, the slab of CaPtF₆ has rearranged, moving an atom of F by 1.5 Å. Its bare levels are that slab's, and the work is measured against it."]}, "run_times": ["structure search with the learned potential PET-MAD and D3 (128 atoms): 370 s on 16 vCPUs (AMD EPYC).", "r²SCAN+rVV10 potentials and edges of a bulk crystal in our DFT code (8 atoms): 10 s on 16 vCPUs (Intel Xeon).", "HSE06 band edges of a bulk crystal in our DFT code (8 atoms): 7 s on 16 vCPUs (AMD EPYC).", "r²SCAN+rVV10 relaxation of a slab in our DFT code, 4 runs (48 to 128 atoms): 65 to 2,067 s each on 16 vCPUs (AMD EPYC, Intel Xeon).", "r²SCAN+rVV10 single point of a slab in our DFT code, 3 runs (48 to 128 atoms): 59 to 527 s each on 16 vCPUs (AMD EPYC, Intel Xeon)."]}